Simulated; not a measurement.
{"formula": "RaLaZnRuO6", "space_group": "Cm", "property": "magnetic ordering temperature, exchange couplings and magnons", "method": {"name": "r²SCAN linear response, with a classical Monte Carlo", "program": "The DFT code and UppASD 6.0.2", "known_error": "On insulators it came within a fifth of the measured ordering temperature for 10 of 16 in our first test, but within a quarter for only 3 of 11 in a second, where it gave 0.5 to 5 times the measured one."}, "notes": ["These values belong to the calculated collinear order, which may well not be the real one, and another order would have others.", "The spins are turned slightly, with all the electrons free to relax, and the energy is mapped on E = −Σ J e·e over pairs of unit vectors, so a positive J favours parallel spins.", "The response is on a k-mesh of 75 points, with 212 empty bands and a smearing of 0.05 eV.", "The model leaves out anisotropy, which can hold a collinear order against a small gain.", "The Curie–Weiss temperature is much rougher than an ordering temperature, and can have the wrong sign where couplings compete.", "A coupling's neighbours are the number of such pairs that an atom of its first site has, on average.", "With the same couplings, quantum spins S would have mean-field and Curie–Weiss temperatures (S + 1)/S times as large as these classical ones.", "An element's sites are numbered as they come in the structure.", "The values leave out spin–orbit coupling.", "The remaining notes are on the crystal's structure and ground state.", "Nearly all the compounds of Ra from which the hull is built are copies of like elements' compounds, so a missing competing phase is likelier than usual.", "With spin–orbit coupling a gap in r²SCAN is usually too narrow, so it needn't be nearer the real one than the gap without.", "The magnetic orders were compared without spin–orbit coupling, which is strong on Ru, and can change which is lowest.", "r²SCAN can choose the wrong magnetic order, or give one to a crystal that really has none."], "caution": "Some of these results are doubtful; see the notes after them.", "structure": {"cell": {"a": 9.814, "b": 5.715, "c": 5.728, "beta": 125.33}, "sites": [["Ra", "2a", 0, 0, 0], ["La", "2a", 0.4991, 0, 0.511], ["Zn", "2a", 0.7472, 0, 0.2494], ["Ru", "2a", 0.2489, 0, 0.7468], ["O", "2a", 0.0087, 0, 0.4736], ["O", "2a", 0.4906, 0, 0.0718], ["O", "4b", 0.2179, 0.2583, 0.9389], ["O", "4b", 0.2836, 0.2273, 0.5254]], "relaxed_in": "r²SCAN", "starting_structure": "a guess, made by putting other elements into another crystal's structure, with its cell estimated from like compounds, by learned potentials and a fit to DFT's volumes"}, "values": {"neel_temperature_K": null, "mean_field_temperature_K": null, "curie_weiss_temperature_K": -134, "model_keeps_the_order": false, "magnon_bandwidth_meV": null, "mean_spins_with_what_they_induce_μB": {"Ru": 2.93}, "chief_couplings": [{"pair": "Ru–Ru", "distance_Å": 5.68, "neighbours": 4, "spins": "half opposed", "J_meV": -2.89}, {"pair": "Ru–Ru", "distance_Å": 5.71, "neighbours": 2, "spins": "opposed", "J_meV": -4.34}, {"pair": "Ru–Ru", "distance_Å": 5.71, "neighbours": 6, "spins": "67% opposed", "J_meV": -2.41}, {"pair": "Ru–Ru", "distance_Å": 9.88, "neighbours": 10, "spins": "60% opposed", "J_meV": {"from": -0.01, "to": 0.02}}]}, "ground_state": {"method": "r²SCAN", "program": "dft", "energy_above_hull_meV_per_atom": 54, "magnetic_order": "antiferromagnetic"}, "notes_on_the_results": {"notes": ["In this calculation it is an insulator. The moments on O1 (0.16 μB), O2 (0.11 μB), O3 (0.13 μB) and O4 (0.11 μB) count as induced, and not as spins.", "All of one atom's couplings add up to: Ru +13.0 meV. In such a sum each counts as positive where it favours this order. The model fades them out between 7 and 14 Å, and each sum is of the faded ones, though the chief couplings are given whole. In the model, parallel spins lie 24 meV per spin above this order, with the structure held.", "Cooled in UppASD, the model ends in a spiral or canted state, 0.04 meV per spin below this order. That gain is 0.7% of the cooled state's energy. In that state the Ru–Ru pairs at 5.68 Å that are parallel in this order have a mean cosine of −0.14, and the Ru–Ru pairs at 5.71 Å that are opposed in this order have a mean cosine of −0.64.", "In a classical Monte Carlo (UppASD) the cooled state orders at 18 K, against 50 K in mean field. Since that state isn't the collinear order that was calculated, neither of its temperatures is given as a value. Couplings from small turns may not hold so far from the calculated order, so they suggest only that turning some spins would lower it. In one direction the order has next to no stiffness, so the Monte Carlo's figure depends much on the shape of the sample that was simulated, and isn't given as a value.", "In our tests this response put near neighbours' couplings up to about 4 meV too far in favour of the order that it started from. With couplings as weak as these, that can decide whether the order is stable, and raise its temperature and its magnons' energies and speeds.", "The remaining notes are on the crystal's structure and ground state.", "Without a U, the gap in r²SCAN of a compound with moments on an open d shell can be several times too narrow."]}, "run_times": {"this_property": ["r²SCAN single point (20 atoms, 60 k-points, spin-polarised, light settings): 42 s on 16 vCPUs (Intel Xeon).", "r²SCAN single point with exchange couplings (20 atoms, 75 k-points, spin-polarised): 10 min on 16 vCPUs (Intel Xeon).", "UppASD, classical Heisenberg Monte Carlo temperature scan with the model's ground state and spin waves (2 spins and 84 couplings per cell, supercells of some thousands of spins): 1.7 min on 16 vCPUs (AMD EPYC).", "Together these used 3.3 vCPU-hours."]}}